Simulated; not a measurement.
{"material": "Fm-3m LaS(100) on P-4m2 AlInAs₂(001) [zincblende (100)]", "family": "metals on semiconductors and insulators", "design": {"substrate": "AlInAs2", "film": "LaS", "fit": 1}, "method": "One abrupt interface between two stoichiometric slabs in vacuum, at 0 K, with the film strained to the substrate. Indices are on the axes of each space group's standard setting. Each crystal was relaxed beforehand in r²SCAN+rVV10 in VASP. The learned potential PET-MAD ranked its faces and endings, and with D3 chose the arrangement, and but for magnetic metals and some other magnets set the film's thinning and inner displacements and each slab's far face, which DFT holds as they are. r²SCAN+rVV10 in our DFT code (PAW, 480 eV, dipole correction) relaxed up to 6 Å on each side of the interface, and the same atoms of each slab alone, for up to three pairs of endings. The values are those of the pair with the highest work of separation less the cost of its two cuts, which is the potential's less what the bare slabs gain in DFT. Band edges are those of the unstrained bulk crystals in HSE06, plus any spin–orbit shift from r²SCAN in VASP, lined up by the atoms' potentials in each slab's middle, and followed to the interface along any field there.", "check_against_measurements": {"summary": "The barriers were compared with published measurements on 249 pairs, whatever face was measured and with a pair's two barriers related by its measured gap, and were 0.45 eV off for electrons and 0.53 for holes (root mean square), with the largest misses on wide gaps. Their differences between two substrates under one metal beat predicting none, though for electrons only narrowly without the gaps of over 5 eV, but those between two metals on one substrate didn't: they were 0.44 eV off against 0.38, though 70% of those measured at 0.2 eV or more had the right sign. The works were compared with those of 62 pairs, mostly from liquid drops on ceramics or glass and then raised by 28% (the median by which the solid metals' calculated surface energies exceed their liquids' measured surface tensions), and were 0.76 J/m² too high on average, most of all on nitrides, SiC and diamond, and their differences were worse than predicting none (1.04 against 0.54 J/m²). The dipole is unchecked. Where two metals' barriers were calculated to differ by 0.65 eV or more, the measured difference was typically a third of that, so a ranking of metals is the calculation's, and may not hold in real contacts. The 25 electron barriers that were calculated at 0.6 eV or less, with 1.5 eV or more for holes, were 0.5 eV too low on average. About a fifth of the library was added after this comparison: most of its magnets, ordered alloys and semimetals, every crystal of over 24 atoms, and those with Pr, Nd or a noble gas. Eleven electron barriers with those metals, seven of them Cr's, were then 0.77 eV off, or 0.43 without Cr on BN, which was 2.2 eV too low. Three more were stopped unfinished.", "properties": {"electron barrier": {"bar": "missed, with an error in a change of substrate of 0.63 eV, against a bar of 0.40 and 1.31 for predicting no change", "least_change_taken_as_resolved": "0.65 eV"}, "hole barrier": {"bar": "missed, with an error in a change of substrate of 0.80 eV, against a bar of 0.40 and 1.71 for predicting no change", "least_change_taken_as_resolved": "0.8 eV"}}, "failed": {"a barrier's change between two metals on one substrate": "an error of 0.44 eV, against a bar of 0.40 and 0.38 for predicting no change", "work of separation": "an error in a change of 1.04 J/m², against a bar of 0.45 and 0.54 for predicting no change"}}, "warnings": ["Under this face, AlInAs₂'s ordered cell has planes with unlike shares of In and Al, where a random alloy's are alike. So its bare levels and the values belong to this ordering and ending, and needn't be the alloy's.", "AlInAs₂ is a small ordered cell, which stands for a crystal whose mixed atoms are usually disordered. Its gap and band edges may differ from a random one's by a few tenths of an eV.", "Nothing tests how far the two crystals would react in time, or whether this interface could be grown. Other faces, endings or oxygen contents can give very different values."], "caution": "Some of these results are doubtful; see the notes after them.", "substrate": {"formula": "AlInAs2", "space_group": "P-4m2", "lattice_lengths_A": [4.14, 4.14, 5.898], "face": "(001)", "cells_in_the_ending": 2, "outer_planes_before_relaxing": "In, As₂ at 1.6 Å, Al₂ at 2.9 Å", "on_the_relaxed_bare_face": "each element's outermost atom lies at a depth of 0.0 Å for In, 0.3 Å for As and 1.7 Å for Al", "hse06_gap_eV": 1.4, "r2scan_rvv10_gap_without_spin_orbit_coupling_eV": 1.22, "spin_orbit_coupling_included": true, "bare_ionisation_energy_eV": 4.91, "bare_electron_affinity_eV": 3.51}, "film": {"formula": "LaS", "space_group": "Fm-3m", "lattice_lengths_A": [5.866, 5.866, 5.866], "face": "(100)", "cells_in_the_ending": 1, "outer_planes_before_relaxing": "LaS, LaS at 2.9 Å", "on_the_relaxed_bare_face": "each element's outermost atom lies at a depth of 0.0 Å for S and 0.2 Å for La", "note": "The lattice lengths are the unstrained crystal's, and the bare levels the strained film's.", "bare_work_function_eV": 1.96}, "fit": "2 cells of LaS(100) on 2 of AlInAs₂(001), with [010] along [110], in 34.3 Å² and 48 atoms; the film is strained by −0.2% and −0.2% in the plane and +0.2% along its normal", "values": {"electron_barrier_eV": 0.15, "hole_barrier_eV": 1.25, "work_of_separation_J_per_m2": 1.43, "shortest_distance_across_A": 3.1, "interface_dipole_eV": -1.69}, "standard_errors": {}, "definitions": {"electron_barrier_eV": "The substrate's conduction edge less the Fermi level.", "hole_barrier_eV": "The Fermi level less the substrate's valence edge.", "work_of_separation_J_per_m2": "The energy to part the interface into two relaxed slabs, with the film still strained.", "shortest_distance_across_A": "The shortest distance between an atom of the substrate and one of the film.", "interface_dipole_eV": "How far joining raises the film's levels against the substrate's, from where a common vacuum level puts them."}, "search": ["the learned potential PET-MAD, with D3's dispersion, relaxed 32 placings, and has a work of separation of 1.31 J/m² for this one", "AlInAs₂(001) is made neutral by a partly filled outer plane, and ends, before relaxing and in 2 cells of its face, in In, As₂ at 1.6 Å, Al₂ at 2.9 Å", "LaS ends, before relaxing and in one cell of its face, in LaS, LaS at 2.9 Å", "AlInAs₂'s indices are on its ordered cell's axes, and its (001) is the (100) face of its parent zincblende"], "other_endings": [], "bonding": "shortest distance across 3.10 Å (La–In, the film's atom first); contacts within 1.17 times their covalent radii and 0.7 Å of both atoms' shortest: La–In 5.8 per nm² at 3.10–3.14 Å, La–As 11.7 per nm² at 3.22–3.28 Å", "structure": {"cell_A": [[4.14, 4.14, 0.0], [-4.14, 4.14, 0.0], [0.0, 0.0, 46.08]], "symbols": "In As As Al Al As As In In As As Al Al As As In In As As Al Al As As In In As As Al Al As As In La S La S La S La S La S La S La S La S", "substrate_atoms": 32, "positions_from_the_learned_potential_A": [[-0.0, 0.01, 6.69], [0.0, 5.82, 6.89], [-0.0, 2.47, 6.89], [-2.07, 6.21, 8.32], [2.07, 6.21, 8.32], [2.09, 4.14, 9.7], [-2.09, 4.14, 9.7], [0.0, 0.0, 11.29], [0.0, 4.14, 11.29], [0.0, 6.21, 12.89], [0.0, 2.07, 12.89], [2.07, 2.07, 14.24], [2.07, 6.21, 14.24], [2.07, 4.14, 15.59], [-2.07, 4.14, 15.59], [0.0, 0.0, 17.19], [0.0, 4.14, 17.19], [0.0, 6.21, 18.79], [0.0, 2.07, 18.79], [2.07, 2.07, 20.14], [2.07, 6.21, 20.14], [2.07, 4.14, 21.49], [-2.07, 4.14, 21.49], [0.0, 0.0, 23.09], [0.0, 4.14, 23.09], [0.0, 6.21, 24.62], [-0.0, 2.07, 24.76], [-1.91, 6.2, 26.07], [1.91, 6.2, 26.07], [2.11, 4.14, 27.53], [-2.11, 4.15, 27.54], [0.0, 2.25, 27.73], [-2.08, 2.13, 39.14], [-0.01, 0.06, 39.39], [-0.01, 0.06, 36.34], [-2.08, 2.13, 36.33], [-2.08, 2.13, 33.44], [-0.01, 0.07, 33.29], [-0.01, 0.05, 29.99], [-2.09, 2.13, 30.6], [2.06, 2.13, 39.14], [-0.01, 4.2, 39.39], [-0.01, 4.2, 36.34], [2.06, 2.13, 36.33], [2.06, 2.13, 33.44], [-0.01, 4.2, 33.29], [-0.01, 4.24, 30.09], [2.07, 2.13, 30.61]], "relaxed_positions_A": [[-0.0, 0.01, 6.69], [0.0, 5.82, 6.89], [-0.0, 2.47, 6.89], [-2.07, 6.21, 8.32], [2.07, 6.21, 8.32], [2.09, 4.14, 9.7], [-2.09, 4.14, 9.7], [0.0, 0.0, 11.29], [0.0, 4.14, 11.29], [0.0, 6.21, 12.89], [0.0, 2.07, 12.89], [2.07, 2.07, 14.24], [2.07, 6.21, 14.24], [2.07, 4.14, 15.59], [-2.07, 4.14, 15.59], [0.0, 0.0, 17.19], [0.0, 4.14, 17.19], [0.0, 6.21, 18.79], [0.0, 2.07, 18.79], [2.07, 2.07, 20.14], [2.07, 6.21, 20.14], [2.07, 4.14, 21.49], [-2.07, 4.14, 21.49], [0.0, 0.0, 23.09], [0.0, 4.14, 23.09], [-0.0, 6.21, 24.6], [-0.0, 2.07, 24.75], [-1.89, 6.21, 26.09], [1.88, 6.21, 26.09], [2.09, 4.15, 27.54], [-2.09, 4.15, 27.54], [-0.0, 2.17, 27.72], [-2.08, 2.12, 39.1], [-0.01, 0.05, 39.34], [-0.01, 0.04, 36.3], [-2.08, 2.11, 36.29], [-2.08, 2.11, 33.43], [-0.01, 0.04, 33.24], [-0.01, 0.03, 30.02], [-2.1, 2.11, 30.58], [2.06, 2.12, 39.1], [-0.01, 4.19, 39.34], [-0.01, 4.18, 36.3], [2.06, 2.11, 36.29], [2.06, 2.11, 33.42], [-0.01, 4.18, 33.23], [-0.01, 4.19, 30.07], [2.09, 2.11, 30.58]], "largest_force_eV_per_A": 0.06}, "notes_on_the_results": {"known_limit": "Against measurements of liquid metals on crystals with a gap, this method's works of separation did worse than predicting no change. They are those of ideal, clean faces, and can be many times the measured ones, above all on diamond, SiC and nitrides. ", "warnings": ["AlInAs₂'s bare levels, and so the dipole, are those of its partly filled plane, and may be far from a real surface's. So may the line-up, where the crystals hardly bond.", "The joined cell has rearranged, moving an atom of In in AlInAs₂ by 2.3 Å, and another search could end elsewhere.", "Alone, the slab of AlInAs₂ has rearranged, moving an atom of In by 1.2 Å. Its bare levels are that slab's, and the work is measured against it."]}, "run_times": ["structure search with the learned potential PET-MAD and D3 (48 atoms): 105 s on 16 vCPUs (AMD EPYC).", "r²SCAN+rVV10 potentials and edges of a bulk crystal in our DFT code (4 atoms): 4 s on 16 vCPUs (AMD EPYC).", "HSE06 band edges of a bulk crystal in our DFT code (4 atoms): 7 s on 16 vCPUs (AMD EPYC).", "r²SCAN+rVV10 relaxation of a slab in our DFT code, 3 runs (16 to 48 atoms): 51 to 184 s each on 16 vCPUs (Intel Xeon).", "r²SCAN+rVV10 single point of a slab in our DFT code, 3 runs (16 to 48 atoms): 29 to 141 s each on 16 vCPUs (Intel Xeon)."]}